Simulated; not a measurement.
{"series": "Single impacts of Ar at 25 eV on fluorinated monoclinic HfO₂(-111), with 18.3 F per nm², at 55° from the normal", "what_changes": "the aim, and with it the azimuth", "about": "These values are gathered from the members' own records, and the series may have further members that aren't given here. A pair of members is compared in the methods that have both. The methods disagree on it if two put it in opposite orders, each by more than any stated margin, and it's otherwise too close to tell if one is within that margin. Signs are counted likewise. A percentage is null where the mean size is within the margin. Agreement between methods doesn't show that they're right.", "quantities": [{"quantity": "the share of its energy that the projectile takes away, in %", "methods_and_checks": ["Each value is from one trajectory of a neutral atom into a slab at rest, by Born–Oppenheimer dynamics in VASP in the functional that is named. It hasn't been checked against measurements. The periodic cells are small, which can change what leaves and the damage. Such cells were tested against much larger ones with Ar, on a learned potential. Where either cell lost an atom off its top, both lost as many in about 70%. The counts of broken bonds differed by 28% of their mean. Bonds are judged by distance."], "members": [{"member": "point 1 of an evenly scattered sequence", "note": "In r²SCAN: The Ar is reflected, and keeps 6.07 eV (24.3% of its energy). Nothing else leaves within 196 fs. Once relaxed, atoms of the slab that have moved by over 1 Å: none. The furthest move is 0.69 Å. Bonds between its remaining atoms that are broken: 1 Hf–F. New ones: none. That is only a rearrangement, within 0.2 eV of the untouched slab's energy.", "r²SCAN": 24.3}, {"member": "point 2 of an evenly scattered sequence", "note": "In r²SCAN: The Ar is reflected, and keeps 3.09 eV (12.3% of its energy). Nothing else leaves within 280 fs. Once relaxed, atoms of the slab that have moved by over 1 Å: 2 F (the deepest began 1.2 Å above the host's top), of which 1 took a like atom's place. The furthest move is 2.81 Å. Bonds between its remaining atoms that are broken: 4 Hf–F. New ones: 3 Hf–F (1.89 to 2.32 Å). Its own record lists a doubt.", "r²SCAN": 12.3}]}, {"quantity": "the projectile's greatest depth beneath the host's highest atom, in Å", "methods_and_checks": ["Each value is from one trajectory of a neutral atom into a slab at rest, by Born–Oppenheimer dynamics in VASP in the functional that is named. It hasn't been checked against measurements."], "members": [{"member": "point 1 of an evenly scattered sequence", "r²SCAN": -1.22}, {"member": "point 2 of an evenly scattered sequence", "note": "Its own record lists a doubt.", "r²SCAN": -2.21}]}, {"quantity": "the greatest kinetic energy of any of the slab's atoms, in eV", "methods_and_checks": ["Each value is from one trajectory of a neutral atom into a slab at rest, by Born–Oppenheimer dynamics in VASP in the functional that is named. It hasn't been checked against measurements."], "members": [{"member": "point 1 of an evenly scattered sequence", "r²SCAN": 9.17}, {"member": "point 2 of an evenly scattered sequence", "note": "Its own record lists a doubt.", "r²SCAN": 8.53}]}, {"quantity": "the potential energy at the step with the greatest force on the projectile, in eV", "methods_and_checks": ["Single points in VASP on structures from one r²SCAN trajectory for each member, counted from the slab at rest and the projectile far away. All the methods share those structures, and what an impact leaves is partly chance, so their agreement doesn't make a jump between members a trend. No such energy has been checked against a measurement."], "members": [{"member": "point 1 of an evenly scattered sequence", "r²SCAN": 9.37, "r²SCAN+rVV10": 9.13, "PBEsol": 8.83, "RPBE": 10.44}, {"member": "point 2 of an evenly scattered sequence", "note": "Its own record lists a doubt.", "r²SCAN": 11.24, "r²SCAN+rVV10": 11.02, "PBEsol": 10.64, "RPBE": 12.06}], "agreement": {"margin": 0.2, "all methods": {"on_each_member's_sign": {"agree": 2, "disagree": 0}, "on_each_pair's_order": {"agree": 1, "disagree": 0}}, "r²SCAN+rVV10 against r²SCAN": {"on_each_member's_sign": {"agree": 2, "disagree": 0}, "on_each_pair's_order": {"agree": 1, "disagree": 0}, "mean_difference": -0.23, "mean_absolute_difference_as_percent_of_the_mean_size": 2.2, "mean_absolute_difference_in_changes_between_members_as_percent_of_their_mean_size": 1.1}, "PBEsol against r²SCAN": {"on_each_member's_sign": {"agree": 2, "disagree": 0}, "on_each_pair's_order": {"agree": 1, "disagree": 0}, "mean_difference": -0.57, "mean_absolute_difference_as_percent_of_the_mean_size": 5.5, "mean_absolute_difference_in_changes_between_members_as_percent_of_their_mean_size": 3.2}, "RPBE against r²SCAN": {"on_each_member's_sign": {"agree": 2, "disagree": 0}, "on_each_pair's_order": {"agree": 1, "disagree": 0}, "mean_difference": 0.945, "mean_absolute_difference_as_percent_of_the_mean_size": 9.2, "mean_absolute_difference_in_changes_between_members_as_percent_of_their_mean_size": 13.4}}}, {"quantity": "the lasting energy of the relaxed slab and of all that left it, in eV", "methods_and_checks": ["Single points in VASP on structures from one r²SCAN trajectory for each member, counted from the slab at rest and the projectile far away. All the methods share those structures, and what an impact leaves is partly chance, so their agreement doesn't make a jump between members a trend. No such energy has been checked against a measurement. The periodic cells are small, which can change what leaves and the damage. Such cells were tested against much larger ones with Ar, on a learned potential. Where either cell lost an atom off its top, both lost as many in about 70%. The counts of broken bonds differed by 28% of their mean. Bonds are judged by distance."], "members": [{"member": "point 1 of an evenly scattered sequence", "r²SCAN": -0.02, "r²SCAN+rVV10": 0.02, "PBEsol": 0.0, "RPBE": -0.19}, {"member": "point 2 of an evenly scattered sequence", "note": "Its own record lists a doubt.", "r²SCAN": 0.63, "r²SCAN+rVV10": 0.65, "PBEsol": 0.57, "RPBE": 0.58}], "agreement": {"margin": 0.3, "all methods": {"on_each_member's_sign": {"agree": 1, "disagree": 0, "too_close_to_tell": 1}, "on_each_pair's_order": {"agree": 1, "disagree": 0}}, "r²SCAN+rVV10 against r²SCAN": {"on_each_member's_sign": {"agree": 1, "disagree": 0, "too_close_to_tell": 1}, "on_each_pair's_order": {"agree": 1, "disagree": 0}, "mean_difference": 0.03, "mean_absolute_difference_as_percent_of_the_mean_size": 9.2, "mean_absolute_difference_in_changes_between_members_as_percent_of_their_mean_size": 3.1}, "PBEsol against r²SCAN": {"on_each_member's_sign": {"agree": 1, "disagree": 0, "too_close_to_tell": 1}, "on_each_pair's_order": {"agree": 1, "disagree": 0}, "mean_difference": -0.02, "mean_absolute_difference_as_percent_of_the_mean_size": 12.3, "mean_absolute_difference_in_changes_between_members_as_percent_of_their_mean_size": 12.3}, "RPBE against r²SCAN": {"on_each_member's_sign": {"agree": 1, "disagree": 0, "too_close_to_tell": 1}, "on_each_pair's_order": {"agree": 1, "disagree": 0}, "mean_difference": -0.11, "mean_absolute_difference_as_percent_of_the_mean_size": 33.8, "mean_absolute_difference_in_changes_between_members_as_percent_of_their_mean_size": 18.5}}}]}